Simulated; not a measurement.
{"formula": "Ba2AuGa7", "space_group": "P4mm", "property": "plasma frequency and Fermi velocity", "method": {"name": "r²SCAN", "program": "The DFT code and BoltzTraP2 26.3.1", "known_error": "In our tests on 28 metals, its plasma frequencies missed the measured ones by 13% in the median and were mostly too high, most of all in the magnets Fe and FeSn, at 1.7 and 2.6 times the measured."}, "notes": ["BoltzTraP2 interpolated the bands from 3969 irreducible k-points. The sums over the Fermi surface are at 300 K, without spin–orbit coupling. The plasma frequency is Drude's, unscreened. All electrons are taken to have one mean free path λ, which isn't calculated. Correlations that make electrons heavier are left out."], "structure": {"cell": {"a": 4.533, "c": 10.946}, "sites": [["Ba", "1a", 0, 0, 0], ["Ba", "1b", 0.5, 0.5, 0.5022], ["Au", "1a", 0, 0, 0.3729], ["Ga", "1a", 0, 0, 0.616], ["Ga", "1b", 0.5, 0.5, 0.1175], ["Ga", "1b", 0.5, 0.5, 0.8769], ["Ga", "2c", 0.5, 0, 0.2494], ["Ga", "2c", 0.5, 0, 0.7493]], "relaxed_in": "r²SCAN", "starting_structure": "a guess, made by putting other elements into another crystal's structure, and relaxing or resizing it with learned potentials"}, "values": {"plasma_frequency_eV": 4.29, "rms_fermi_velocity_1e5_m_per_s": 6.98, "resistivity_times_mean_free_path_1e-16_ohm_m2": 19.7, "lowest_plasma_frequency_eV": 2.88, "highest_plasma_frequency_eV": 4.84, "resistivity_times_mean_free_path_along_best_axis_1e-16_ohm_m2": 15.4, "resistivity_times_mean_free_path_along_worst_axis_1e-16_ohm_m2": 45.2}, "ground_state": {"method": "r²SCAN", "program": "dft", "energy_above_hull_meV_per_atom": 6, "magnetic_order": "none"}, "notes_on_the_results": {"notes": ["The plasma frequency is 4.84 eV in the ab plane and 2.88 along c, with a root mean square of 4.29. On their own k-mesh, these sums have 0.33 states per eV and atom at the Fermi level.", "The resistivity times λ is 15.4 × 10⁻¹⁶ Ω m² in the ab plane and 45.2 along c, with a harmonic mean of 19.7."]}, "run_times": {"this_property": ["r²SCAN single point with band energies (10 atoms, 196 k-points, bands at 42 k-points): 23 s on 4 vCPUs (AMD EPYC).", "r²SCAN single point with band energies, 11 runs (10 atoms, 196 k-points): from 14 s (bands at 105 k-points) to 88 s (bands at 1,985 k-points) on 16 vCPUs (AMD EPYC), summing to 7.7 min.", "BoltzTraP2, band interpolation and Boltzmann transport, 5 runs (10 atoms): from 5 s (4 bands, 42 irreducible k-points) to 24 s (6 bands, 1,507 irreducible k-points) on 4 vCPUs (AMD EPYC), summing to 54 s.", "BoltzTraP2, band interpolation and Boltzmann transport (10 atoms, 6 bands, 3,969 irreducible k-points): 2.4 min on 32 vCPUs (AMD EPYC).", "Together these used 3.4 vCPU-hours."]}}